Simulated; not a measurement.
{"series": "Local modes of Al_La–Hf_La in hexagonal La₂O₃, by charge", "what_changes": "the charge", "about": "These values are gathered from the members' own records, and the series may have further members that aren't given here. A pair of members is compared in the methods that have both. The methods disagree on it if two put it in opposite orders, each by more than any stated margin, and it's otherwise too close to tell if one is within that margin. Signs are counted likewise. A percentage is null where the mean size is within the margin. Agreement between methods doesn't show that they're right.", "quantities": [{"quantity": "the harmonic wavenumber of the highest local vibrational mode of the defect's light atoms and their neighbours, in cm⁻¹", "methods_and_checks": ["Plane-wave PAW DFT in VASP, by finite displacements, in cells of 64 to 224 sites. Each method relaxes the defect itself, on one fixed lattice. A mode counts as local only outside the host's phonon bands, so a defect with none may still vibrate faster than one whose mode lies in a gap between them. Another method's value is for the mode that is highest in r²SCAN, though it may not be that method's own highest. It's r²SCAN's value times their ratio, which may be from a smaller cell or fewer k-points. A small v is a vacancy. For modes of heavier atoms, r²SCAN passed a check against 45 measured lines in semiconductors, with none in an oxide. It found no mode for one. Its harmonic values of the rest were 2.0% off on average and 9% at worst, and its changes between defects in one host were 8% off, with the right sign in 269 of the 270 that were over 3%. HSE06 was about 2% off, and PBEsol and RPBE 3 to 4% too low."], "members": [{"member": "-1", "note": "In r²SCAN it lies 33% above the host's phonon bands. The light atom with the largest share is Al (37%), which is nearest to O at 1.77 Å and O at 1.78 Å.", "r²SCAN": 732.0, "HSE06": 731.0, "PBEsol": 696.0, "RPBE": 707.0}, {"member": "+1", "note": "In r²SCAN it lies 27% above the host's phonon bands. The light atom with the largest share is Al (14%), which is nearest to O at 1.78 Å and O at 1.81 Å.", "r²SCAN": 702.0, "PBEsol": 677.0, "RPBE": 677.0}], "agreement": {"margin": 10.0, "all methods": {"on_each_member's_sign": {"agree": 2, "disagree": 0}, "on_each_pair's_order": {"agree": 1, "disagree": 0}}, "PBEsol against r²SCAN": {"on_each_member's_sign": {"agree": 2, "disagree": 0}, "on_each_pair's_order": {"agree": 1, "disagree": 0}, "mean_difference": -30.5, "mean_absolute_difference_as_percent_of_the_mean_size": 4.3, "mean_absolute_difference_in_changes_between_members_as_percent_of_their_mean_size": 36.7}, "RPBE against r²SCAN": {"on_each_member's_sign": {"agree": 2, "disagree": 0}, "on_each_pair's_order": {"agree": 1, "disagree": 0}, "mean_difference": -25.0, "mean_absolute_difference_as_percent_of_the_mean_size": 3.5, "mean_absolute_difference_in_changes_between_members_as_percent_of_their_mean_size": 0.0}}}]}